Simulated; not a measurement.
{"property": "how strain changes a point defect's energies", "host": "In0.5Ga0.5As ordered in (001) planes", "formula": "InGaAs2", "defect": "Si on a site of In paired with Zn on a site of Ga", "symbol": "Si_In–Zn_Ga", "method": "Plane-wave PAW DFT, in a supercell of 256 sites with one k-point away from Γ, Gaussian smearing of 0.01 eV and no symmetry, at 0 K and without vibrations, dispersion or spin–orbit coupling. Each charge starts from its own lowest site, structure and spin, which a search of many sites, rebonded shapes and random moves had found in r²SCAN and HSE06, without strain and with an older build. HSE06 relaxed the atoms to 0.005 eV/Å without strain, and to 0.01 at each strain of the series. DD-r²SCAN and r²SCAN each moved the atoms again, without strain. Each method has its own lattice and elastic constants, and its cutoff's middle is 390 eV in HSE06, 450 eV in DD-r²SCAN and 450 eV in r²SCAN. DD-r²SCAN is a dielectric-dependent global hybrid on r²SCAN, whose 8.0% of exact exchange is the inverse of r²SCAN's optical permittivity. Each relaxed cell was searched for lower electronic states. A strained one starts from the unstrained structure and magnetic order, so another form may come lower under strain. Dipoles come from the stress less the perfect supercell's, averaged over the defect's own symmetry.", "known_error": "Against measurements, and as a share of their mean size, HSE06 missed the volumes of 12 dopants in Si, Ge, GaAs and diamond by 20% on average, the pressure shifts of 16 levels in Si, Ge, GaAs and InP by 19%, and the traceless dipoles of 6 defects in Si and diamond by 26%, with every clear sign right. Most of those levels' shifts are largely the band's own. No other host was checked, and so no oxide or nitride.", "definitions": "Strain and stress are positive in tension. The conventional cell's a lies along x and its b in the plane of x and y, and tensors are listed as xx, yy, zz, yz, xz and xy. The elastic dipole is minus the formation energy's slope in the strain, with the atoms' chemical potentials fixed. The relaxation volume is that energy's slope in the pressure, where 1 Å³ is 6.24 meV/GPa. It's the crystal's change of volume at a fixed number of sites. An atom's listed neighbours are only its nearest, and may leave out bonds that are over about a tenth longer. This ordered cell's [1 0 0] is zinc blende's [1 1 0]. Under biaxial strain the crystal is a film on the named plane with a free face, and under uniaxial stress a bar along the named direction with free sides, both by linear elasticity. The values hold only for the printed form and its copies under the host's symmetry. Any form on an unlike site or along an unlike bond wasn't strained, though it can lie close in energy and have slopes of the other sign.", "notes": [], "host_crystal": {"space_group": "P-4m2", "a_b_c_Å": {"HSE06": [4.16, 4.16, 5.926], "DD-r²SCAN": [4.144, 4.144, 5.91], "r²SCAN": [4.153, 4.153, 5.922]}, "volume_per_atom_Å3": {"HSE06": 25.64, "DD-r²SCAN": 25.38, "r²SCAN": 25.54}, "bulk_modulus_GPa": {"HSE06": 64, "DD-r²SCAN": 66, "r²SCAN": 64}, "elastic_constants_in_HSE06_GPa": {"C11": 119, "C12": 24, "C13": 47, "C33": 100, "C44": 47, "C66": 25}, "band_gap_eV": {"HSE06": 0.61, "DD-r²SCAN": 0.67, "r²SCAN": 0.3}, "gap_under_pressure_meV_per_GPa": {"HSE06": 103.9, "DD-r²SCAN": 99.5, "r²SCAN": 96.0}}, "states": [{"charge": 0, "net_spin_μB": 0, "structure_in_HSE06": {"point_group_within_0.04_Å": "1", "in_words": "One Zn has 4 As at 2.47 to 2.56 Å, and lies on a site of Ga, which in the perfect crystal has 4 neighbours at a mean 2.49 Å. One Si has 4 As at 2.39 to 2.42 Å, and lies on a site of In, which in the perfect crystal has 4 neighbours at a mean 2.62 Å.", "nearest_atoms_Å": ["Si 1.05 1.01 -1.46", "Zn -1.05 -1.01 1.46", "As 1.04 -0.88 0.00", "As 2.96 1.03 -2.93", "As 1.03 2.94 0.00", "As -0.89 1.02 -2.90", "As -1.05 1.02 2.86", "As -3.15 -1.07 0.15", "As -1.03 -3.11 2.82"]}, "Bader_charges_and_volumes_in_HSE06": "Zn +0.63 e and 16.4 Å³; Si +1.12 e and 15.5 Å³; the perfect host's As -0.83 e and 31.3 Å³; the perfect host's Ga +0.83 e and 17.1 Å³; the perfect host's In +0.84 e and 22.9 Å³", "elastic_dipole_eV": {"HSE06": [-5.7, -5.7, -7.4, -0.1, -0.1, 0.2], "DD-r²SCAN": [-5.9, -5.9, -7.7, -0.1, -0.1, 0.2], "r²SCAN": [-5.9, -5.9, -7.6, 0.0, -0.1, 0.2]}, "relaxation_volume_Å3": {"HSE06": -15.7, "DD-r²SCAN": -15.7, "r²SCAN": -16.1}, "slopes_of_the_formation_energy": {"meV_per_%_of_biaxial_strain": {"(0 0 1)": {"HSE06": 44, "DD-r²SCAN": 44, "r²SCAN": 44}}, "meV_per_%_of_strain_under_uniaxial_stress": {"[1 0 0]": {"HSE06": 22, "DD-r²SCAN": 22, "r²SCAN": 22}}}}], "agreement_of_the_methods": "Each of the defect's volumes and slopes has 3 methods. Of the 3 that aren't close to zero, they agree on every sign, and their range is a median 1% of the largest size.", "series_in_HSE06": {"hydrostatic_pressure": {"volume_change_%": [-1.5, 0.0, 1.5], "pressure_GPa": [1.0, 0.0, -0.92], "band_gap_eV": [0.708, 0.608, 0.509], "charge_0": {"change_in_formation_energy_meV": [-96, 0, 91], "mean_distance_from_Zn_to_its_4_nearest_As_Å": [2.485, 2.5, 2.515], "mean_distance_from_Si_to_its_4_nearest_As_Å": [2.398, 2.409, 2.421]}}, "biaxial_strain_on_(0 0 1)": {"strain_%": [-2.0, -1.0, 0.0, 1.0, 2.0], "stress_GPa": [-2.12, -1.02, 0.0, 0.96, 1.85], "volume_change_per_unit_strain": 1.05, "band_gap_eV": [0.675, 0.645, 0.608, 0.566, 0.484], "charge_0": {"change_in_formation_energy_meV": [-91, -45, 0, 44, 86], "mean_distance_from_Zn_to_its_4_nearest_As_Å": [2.477, 2.488, 2.5, 2.512, 2.524], "mean_distance_from_Si_to_its_4_nearest_As_Å": [2.396, 2.402, 2.409, 2.416, 2.423]}}, "uniaxial_stress_along_[1 0 0]": {"strain_%": [-1.0, 0.0, 1.0], "stress_GPa": [-0.99, 0.0, 0.95], "volume_change_per_unit_strain": 0.52, "band_gap_eV": [0.587, 0.608, 0.552], "charge_0": {"change_in_formation_energy_meV": [-22, 0, 21], "mean_distance_from_Zn_to_its_4_nearest_As_Å": [2.494, 2.5, 2.506], "mean_distance_from_Si_to_its_4_nearest_As_Å": [2.406, 2.409, 2.413]}}}, "run_times": ["HSE06 relaxation and search for lower states of the perfect supercell, in the DFT code (256 atoms): 104 s on one H200.", "HSE06 relaxation and search for lower states, in the DFT code (256 atoms): 115 s on one H100.", "HSE06 relaxations and searches for lower states under strain of the perfect supercell, in the DFT code, 3 runs (256 atoms): 194 to 353 s each on one H200.", "HSE06 relaxations and searches for lower states under strain, in the DFT code (256 atoms): 826 s on one H100.", "DD-r²SCAN relaxation and search for lower states of the perfect supercell, in the DFT code (256 atoms): 133 s on one H200.", "DD-r²SCAN relaxation and search for lower states, in the DFT code (256 atoms): 143 s on one H100.", "r²SCAN relaxation and search for lower states of the perfect supercell, in the DFT code (256 atoms): 312 s on 32 vCPUs (AMD EPYC).", "r²SCAN relaxation and search for lower states, in the DFT code (256 atoms): 592 s on 32 vCPUs (AMD EPYC)."]}